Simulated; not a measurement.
{"formula": "SnNb2Te4", "space_group": "P2_1/c", "property": "band gap", "method": {"name": "HSE06, without phonons or spin–orbit coupling, but for the values that name the coupling", "program": "dft", "known_error": "In our tests on 27 semiconductors to which it gave under 1 eV, HSE06 missed the measured gap by 0.2 eV on average."}, "notes": ["HSE06's band edges were sought on its k-mesh, at points where the ground state's bands lie at or near their edges, and where its own levels pointed to a narrower gap. So a place that symmetry doesn't fix is usually taken from those bands, and is only rough.", "The change that spin–orbit coupling makes to the gap is from HSE06 made self-consistent with it.", "Coordinates of k are in the reciprocal axes of the conventional cell."], "caution": "Some of these results are doubtful; see the notes after them.", "structure": {"cell": {"a": 6.737, "b": 8.142, "c": 15.115, "beta": 108.74}, "sites": [["Sn", "4e", 0.2503, 0.1257, 0.2511], ["Nb", "4e", 0.1421, 0.0289, 0.7496], ["Nb", "4e", 0.3581, 0.7198, 0.7501], ["Te", "4e", 0.0456, 0.2495, 0.3825], ["Te", "4e", 0.1434, 0.7459, 0.3818], ["Te", "4e", 0.356, 0.5036, 0.1175], ["Te", "4e", 0.4528, 0.0041, 0.1186]], "relaxed_in": "r²SCAN+rVV10", "starting_structure": "a guess, made by putting other elements into another crystal's structure, and relaxing or resizing it with learned potentials"}, "values": {"band_gap_eV": 0.15, "gap_type": "indirect", "valence_top_at": "Γ", "conduction_bottom_at": "near k = (0, 0.2, 0)", "least_direct_gap_eV": 0.21, "least_direct_gap_at": "Γ", "band_gap_with_spin_orbit_eV": 0.13, "least_direct_gap_with_spin_orbit_eV": 0.18}, "ground_state": {"method": "r²SCAN+rVV10", "program": "dft", "energy_above_hull_meV_per_atom": 0, "band_gap_eV": 0.0, "band_gap_with_spin_orbit_eV": 0.0, "magnetic_order": "none"}, "notes_on_the_results": {"notes": ["At their nearest, the two edges' k-points lie 0.15 Å⁻¹ apart.", "In so narrow a gap the coupling may have inverted the bands, which this calculation doesn't check.", "The remaining notes are on the crystal's structure and ground state.", "The ground state's bands, in r²SCAN+rVV10, touch or overlap only slightly, and that functional can close a real gap."]}, "run_times": {"this_property": ["HSE06 single point with band energies, 6 runs (28 atoms): from 37 s (12 k-points, bands at 3 k-points) to 65 s (18 k-points, bands at 7 k-points) on 32 vCPUs (AMD EPYC), summing to 5.0 min.", "HSE06 single point with band energies, 3 runs (28 atoms, 6 k-points): from 38 s (bands at 3 k-points) to 59 s (bands at 5 k-points) on 16 vCPUs (AMD EPYC), summing to 2.4 min.", "HSE06 single point, 2 runs (28 atoms): 37 s (12 k-points) and 40 s (18 k-points) on 32 vCPUs (AMD EPYC).", "HSE06 single point (28 atoms, 6 k-points): 30 s on 16 vCPUs (AMD EPYC).", "HSE06+SOC single point with band energies, 3 runs (28 atoms, 12 k-points): from 19 min (bands at 1 k-point) to 31 min (bands at 5 k-points) on 8 vCPUs (Intel Xeon), summing to 74 min.", "Together these used 14 vCPU-hours."]}}